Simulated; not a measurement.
{"material": "amorphous Si₅₂La₄₃Ti₅ oxynitride with 38% N", "family": "silicate, aluminate and oxynitride glasses", "design": {"Al": 0, "Mg": 0, "Sr": 0, "La": 43, "Y": 0, "Sc": 0, "Ta": 0, "Ti": 5, "nitrogen": 38}, "nominal_atomic_percent": {"Si": 20.8, "La": 17.2, "Ti": 2.0, "O": 37.2, "N": 22.8}, "method": "One small cell of this glass, which a learned potential quenched from the melt. r²SCAN in the DFT code relaxed the atoms without spin, in a cell whose volume the potential had set, and HSE06 was run on the result. A gap lies between a cell's highest filled and lowest empty levels at Γ, so tail and defect states count. The formation energy is from the elements' crystals and O₂ and N₂ molecules, with no correction. The quench is many orders of magnitude faster than any real melt's, and the glass has no hydrogen or pores, so a deposited film may be denser or lighter. This composition may crystallise, unmix or lose nitrogen when it is really melted.", "check_against_measurements": "None of these values has been checked against measurements.", "atoms_in_the_cell": {"La": 13, "N": 19, "O": 29, "Si": 17, "Ti": 2}, "shows_crystalline_order": false, "formation_energy_ev_per_atom": -2.505, "r2scan_gap_ev": 2.853, "hse06_gap_ev": 3.893, "relaxation": {"converged": true, "steps": 8, "energy_change_ev": -0.151, "largest_force_left_ev_per_angstrom": 0.035}, "structure_from_the_learned_potential": {"cubic_cell_side_angstrom": 10.414, "positions_angstrom": {"La": [[3.997, 9.561, 7.737], [6.187, 5.089, 4.971], [9.745, 6.4, 0.212], [7.184, 8.433, 2.828], [2.946, 6.841, 2.669], [6.2, 2.224, 9.217], [0.14, 0.412, 9.103], [1.81, 1.974, 5.686], [1.252, 3.084, 1.792], [8.272, 1.41, 5.148], [9.449, 4.274, 7.123], [4.64, 1.197, 3.189], [3.166, 5.175, 8.105]], "N": [[2.235, 9.33, 9.687], [7.634, 8.131, 8.476], [5.685, 8.203, 6.463], [1.355, 4.292, 6.784], [7.443, 4.401, 0.006], [2.379, 7.514, 7.525], [2.62, 6.059, 5.032], [0.753, 8.116, 5.306], [10.163, 5.568, 4.823], [7.612, 5.604, 2.66], [0.178, 0.665, 1.661], [5.199, 5.769, 0.998], [4.134, 8.283, 1.072], [10.321, 8.261, 8.945], [0.227, 0.246, 4.446], [5.022, 7.126, 8.888], [2.409, 1.381, 3.292], [3.989, 3.352, 10.224], [9.138, 3.055, 1.921]], "O": [[6.177, 10.276, 9.455], [5.2, 7.103, 3.943], [3.351, 8.615, 5.201], [9.311, 6.906, 6.816], [1.268, 3.691, 4.131], [6.685, 7.942, 0.472], [8.484, 9.752, 0.286], [1.663, 6.52, 9.936], [6.786, 5.786, 7.096], [7.72, 0.457, 2.88], [5.664, 3.582, 1.972], [3.968, 1.346, 8.606], [5.551, 9.626, 4.099], [9.358, 9.56, 6.754], [3.116, 4.545, 2.142], [8.582, 7.812, 4.409], [8.549, 1.907, 10.092], [1.656, 1.995, 9.878], [8.267, 3.763, 4.818], [0.104, 5.468, 2.072], [2.071, 9.336, 2.215], [5.749, 2.701, 4.654], [9.994, 4.195, 9.812], [3.615, 0.682, 0.743], [4.098, 1.144, 5.852], [1.429, 10.307, 6.923], [6.524, 1.803, 6.963], [9.735, 2.042, 6.835], [4.621, 3.699, 6.794]], "Si": [[3.244, 1.84, 9.948], [2.258, 7.503, 5.85], [9.154, 8.221, 7.759], [6.275, 7.225, 7.715], [0.378, 9.695, 5.815], [6.68, 4.895, 1.429], [7.242, 9.131, 9.829], [5.183, 2.313, 6.152], [8.808, 3.458, 0.271], [1.203, 0.233, 2.974], [1.583, 7.885, 8.996], [4.987, 8.371, 4.986], [4.357, 4.278, 1.15], [9.778, 7.129, 5.219], [5.132, 7.273, 0.143], [2.998, 9.485, 0.769], [1.328, 4.944, 5.185]], "Ti": [[9.154, 4.655, 3.271], [8.847, 1.02, 1.526]]}}, "structure_relaxed_by_dft": {"cubic_cell_side_angstrom": 10.414, "positions_angstrom": {"La": [[4.02, 9.54, 7.788], [6.174, 5.01, 4.982], [9.733, 6.406, 0.217], [7.161, 8.427, 2.814], [2.975, 6.857, 2.714], [6.181, 2.244, 9.217], [0.137, 0.373, 9.092], [1.813, 1.999, 5.704], [1.25, 3.114, 1.8], [8.287, 1.413, 5.142], [9.449, 4.296, 7.112], [4.633, 1.146, 3.171], [3.144, 5.172, 8.098]], "N": [[2.188, 9.309, 9.708], [7.631, 8.118, 8.488], [5.702, 8.212, 6.482], [1.34, 4.298, 6.769], [7.456, 4.422, 10.388], [2.438, 7.491, 7.546], [2.606, 6.049, 5.041], [0.774, 8.123, 5.369], [10.16, 5.593, 4.793], [7.649, 5.611, 2.623], [0.168, 0.707, 1.698], [5.203, 5.783, 0.999], [4.124, 8.297, 1.084], [10.328, 8.189, 8.866], [0.252, 0.26, 4.475], [5.026, 7.169, 8.904], [2.419, 1.408, 3.288], [3.949, 3.332, 10.3], [9.115, 3.075, 1.924]], "O": [[6.167, 10.268, 9.472], [5.241, 7.082, 3.96], [3.379, 8.589, 5.2], [9.162, 6.958, 6.692], [1.225, 3.692, 4.123], [6.686, 7.962, 0.484], [8.507, 9.75, 0.256], [1.681, 6.503, 9.93], [6.72, 5.748, 7.112], [7.741, 0.454, 2.854], [5.692, 3.599, 1.967], [3.979, 1.354, 8.63], [5.557, 9.601, 4.102], [9.354, 9.595, 6.751], [3.147, 4.563, 2.223], [8.721, 7.926, 4.258], [8.552, 1.929, 10.06], [1.633, 1.967, 9.85], [8.267, 3.781, 4.831], [0.117, 5.478, 2.084], [2.04, 9.336, 2.231], [5.756, 2.632, 4.655], [10.027, 4.191, 9.841], [3.58, 0.66, 0.753], [4.104, 1.075, 5.866], [1.433, 10.323, 6.958], [6.513, 1.796, 6.977], [9.745, 2.082, 6.786], [4.593, 3.643, 6.767]], "Si": [[3.224, 1.824, 9.969], [2.283, 7.493, 5.87], [9.124, 8.22, 7.712], [6.269, 7.213, 7.723], [0.394, 9.711, 5.843], [6.689, 4.903, 1.399], [7.249, 9.135, 9.829], [5.169, 2.254, 6.148], [8.812, 3.463, 0.255], [1.202, 0.255, 3.003], [1.586, 7.861, 8.988], [5.015, 8.346, 5.004], [4.354, 4.288, 1.198], [9.791, 7.163, 5.162], [5.141, 7.299, 0.153], [2.964, 9.479, 0.781], [1.301, 4.949, 5.172]], "Ti": [[9.163, 4.681, 3.245], [8.84, 1.032, 1.514]]}}, "run_times": ["a learned potential's quench at 7 K/ps in LAMMPS, 4 melts to a run, 4 runs (400 atoms): 3,237 to 3,742 s each on 4 vCPUs (AMD EPYC).", "a learned potential's quench of 6 small cells in LAMMPS (80 atoms): 236 s on 4 vCPUs (AMD EPYC).", "r²SCAN relaxation, 6 runs (80 atoms): 50 to 108 s each on 16 vCPUs (AMD EPYC, Intel Xeon).", "r²SCAN single point, 6 runs (80 atoms): 6 to 16 s each on 16 vCPUs (AMD EPYC, Intel Xeon).", "HSE06 single point, 6 runs (80 atoms): 25 to 45 s each on 16 vCPUs (Intel Xeon)."]}